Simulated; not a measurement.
{"series": "Reactions of Cu(iPr-amd) in the gas: abstraction at C–H", "what_changes": "the other molecule", "about": "These values are gathered from the members' own records, and the series may have further members that aren't given here. A pair of members is compared in the methods that have both. The methods disagree on it if two put it in opposite orders, each by more than any stated margin, and it's otherwise too close to tell if one is within that margin. Signs are counted likewise. A percentage is null where the mean size is within the margin. Agreement between methods doesn't show that they're right.", "quantities": [{"quantity": "the enthalpy of the fastest path's highest saddle over the free reactants at 298 K, in kJ/mol", "methods_and_checks": ["Single points in def2-TZVPD in PySCF, on ωB97X-D3(BJ) structures (or in a few cases ωB97X-V's) that the learned potential OrbMol-v2 proposed, with harmonic thermal terms. Each is one reaction of free molecules in the gas, which was listed by rule, and the pair may react faster in another way. Against measurements on small molecules, ωB97M-V missed three of our five marks. Its reaction enthalpies are off by 7 kJ/mol on average (8%) in 27 cases with no transition metal, which passed, and by 20 (24%) in 14 with one, which missed. Its 16 rates of abstraction are off threefold on average, which passed. Its 12 other rates are off twentyfold, and their changes between like cases by 106%, which missed. The worst are its only two of transition metals: Ti(NMe2)4 with NH3 is ten million times too slow, for no known reason, and Fe(CO)4 with H2, which changes spin, 20,000 times too fast. Its 20 activation energies are off by 7 kJ/mol (42%), which missed. In that order CCSD(T), which lacks that Ti case, is off by 6%, 16%, elevenfold, eightfold and 21%. Four more cases have no calculated rate. Nearly all the rates are of silanes and germanes, and none is of Mo, W, Ru, Rh or Ir, nor of an exchange between centres, a silylation, an addition to an oxo or a transfer of O."], "members": [{"member": "Cu(iPr-amd) + CH3 → Cu(CH3CH(CH2)NC(CH3)NCH(CH3)CH3) + CH4 (iPr-amd is N,N'-diisopropylacetamidinate, C8H17N2)", "note": "Its own record has doubts.", "ωB97M-V": 37.3, "PW6B95-D3(BJ)": 24.9, "PBE0-D3(BJ)": 13.0, "r²SCAN-D4": -13.8}, {"member": "Cu(iPr-amd) + CH3 → Cu(CH3CH(CH3)NC(CH2)NCH(CH3)CH3) + CH4 (iPr-amd is N,N'-diisopropylacetamidinate, C8H17N2)", "ωB97M-V": 41.3, "PW6B95-D3(BJ)": 31.1, "PBE0-D3(BJ)": 25.9, "r²SCAN-D4": 23.8}, {"member": "Cu(iPr-amd) + CH3 → Cu(CH3CH(CH3)NC(CH3)NC(CH3)CH3) + CH4 (iPr-amd is N,N'-diisopropylacetamidinate, C8H17N2)", "note": "Its own record has doubts.", "ωB97M-V": -29.7, "PW6B95-D3(BJ)": -45.1, "PBE0-D3(BJ)": -57.4, "r²SCAN-D4": -83.7}, {"member": "Cu(iPr-amd) + Cl → Cu(CH3CH(CH3)NC(CH2)NCH(CH3)CH3) + HCl (iPr-amd is N,N'-diisopropylacetamidinate, C8H17N2)", "note": "Its own record has doubts.", "ωB97M-V": -13.6, "PW6B95-D3(BJ)": -28.0, "PBE0-D3(BJ)": -38.4, "r²SCAN-D4": -66.1}, {"member": "Cu(iPr-amd) + Cl → Cu(CH3CH(CH3)NC(CH3)NC(CH3)CH3) + HCl (iPr-amd is N,N'-diisopropylacetamidinate, C8H17N2)", "note": "Its own record has doubts.", "ωB97M-V": -129.7, "PW6B95-D3(BJ)": -141.8, "PBE0-D3(BJ)": -149.5, "r²SCAN-D4": -178.8}, {"member": "Cu(iPr-amd) + H → Cu(CH3CH(CH2)NC(CH3)NCH(CH3)CH3) + H2 (iPr-amd is N,N'-diisopropylacetamidinate, C8H17N2)", "note": "Its own record has doubts.", "ωB97M-V": 14.4, "PW6B95-D3(BJ)": 4.0, "PBE0-D3(BJ)": -5.9, "r²SCAN-D4": -56.1}, {"member": "Cu(iPr-amd) + H → Cu(CH3CH(CH3)NC(CH2)NCH(CH3)CH3) + H2 (iPr-amd is N,N'-diisopropylacetamidinate, C8H17N2)", "ωB97M-V": 30.8, "PW6B95-D3(BJ)": 20.9, "PBE0-D3(BJ)": 16.9, "r²SCAN-D4": -1.6}, {"member": "Cu(iPr-amd) + H → Cu(CH3CH(CH3)NC(CH3)NC(CH3)CH3) + H2 (iPr-amd is N,N'-diisopropylacetamidinate, C8H17N2)", "note": "Its own record has doubts.", "ωB97M-V": -73.1, "PW6B95-D3(BJ)": -88.4, "PBE0-D3(BJ)": -97.4, "r²SCAN-D4": -138.8}, {"member": "Cu(iPr-amd) + NH2 → Cu(CH3CH(CH2)NC(CH3)NCH(CH3)CH3) + NH3 (iPr-amd is N,N'-diisopropylacetamidinate, C8H17N2)", "note": "Its own record has doubts.", "ωB97M-V": -50.3, "PW6B95-D3(BJ)": -67.2, "PBE0-D3(BJ)": -83.9, "r²SCAN-D4": -123.9}, {"member": "Cu(iPr-amd) + NH2 → Cu(CH3CH(CH3)NC(CH2)NCH(CH3)CH3) + NH3 (iPr-amd is N,N'-diisopropylacetamidinate, C8H17N2)", "note": "Its own record has doubts.", "ωB97M-V": -4.3, "PW6B95-D3(BJ)": -10.6, "PBE0-D3(BJ)": -21.1, "r²SCAN-D4": -54.6}, {"member": "Cu(iPr-amd) + NH2 → Cu(CH3CH(CH3)NC(CH3)NC(CH3)CH3) + NH3 (iPr-amd is N,N'-diisopropylacetamidinate, C8H17N2)", "note": "Its own record has doubts.", "ωB97M-V": -113.3, "PW6B95-D3(BJ)": -131.3, "PBE0-D3(BJ)": -140.8, "r²SCAN-D4": -173.3}, {"member": "Cu(iPr-amd) + O → Cu(CH3CH(CH2)NC(CH3)NCH(CH3)CH3) + OH (iPr-amd is N,N'-diisopropylacetamidinate, C8H17N2) (O as a triplet)", "note": "Its own record has doubts.", "ωB97M-V": -184.2, "PW6B95-D3(BJ)": -200.1, "PBE0-D3(BJ)": -214.3, "r²SCAN-D4": -275.5}, {"member": "Cu(iPr-amd) + O → Cu(CH3CH(CH3)NC(CH2)NCH(CH3)CH3) + OH (iPr-amd is N,N'-diisopropylacetamidinate, C8H17N2) (O as a triplet)", "note": "Its own record has doubts.", "ωB97M-V": -107.5, "PW6B95-D3(BJ)": -130.0, "PBE0-D3(BJ)": -143.1, "r²SCAN-D4": -215.8}, {"member": "Cu(iPr-amd) + O → Cu(CH3CH(CH3)NC(CH3)NC(CH3)CH3) + OH (iPr-amd is N,N'-diisopropylacetamidinate, C8H17N2) (O as a triplet)", "note": "Its own record has doubts.", "ωB97M-V": -160.8, "PW6B95-D3(BJ)": -179.5, "PBE0-D3(BJ)": -191.7, "r²SCAN-D4": -257.6}, {"member": "Cu(iPr-amd) + OH → Cu(CH3CH(CH2)NC(CH3)NCH(CH3)CH3) + H2O (iPr-amd is N,N'-diisopropylacetamidinate, C8H17N2)", "note": "Its own record has doubts.", "ωB97M-V": -76.8, "PW6B95-D3(BJ)": -91.2, "PBE0-D3(BJ)": -101.8, "r²SCAN-D4": -140.2}, {"member": "Cu(iPr-amd) + OH → Cu(CH3CH(CH3)NC(CH2)NCH(CH3)CH3) + H2O (iPr-amd is N,N'-diisopropylacetamidinate, C8H17N2)", "note": "Its own record has doubts.", "ωB97M-V": -82.8, "PW6B95-D3(BJ)": -86.2, "PBE0-D3(BJ)": -97.3, "r²SCAN-D4": -121.8}], "agreement": {"margin": 4.0, "all methods": {"on_each_member's_sign": {"agree": 13, "disagree": 2, "too_close_to_tell": 1}, "on_each_pair's_order": {"agree": 111, "disagree": 5, "too_close_to_tell": 4}}, "PW6B95-D3(BJ) against ωB97M-V": {"on_each_member's_sign": {"agree": 15, "disagree": 0, "too_close_to_tell": 1}, "on_each_pair's_order": {"agree": 114, "disagree": 1, "too_close_to_tell": 5}, "mean_difference": -13.5, "mean_absolute_difference_as_percent_of_the_mean_size": 18.8, "mean_absolute_difference_in_changes_between_members_as_percent_of_their_mean_size": 6.5}, "PBE0-D3(BJ) against ωB97M-V": {"on_each_member's_sign": {"agree": 15, "disagree": 1}, "on_each_pair's_order": {"agree": 114, "disagree": 1, "too_close_to_tell": 5}, "mean_difference": -24.0, "mean_absolute_difference_as_percent_of_the_mean_size": 33.4, "mean_absolute_difference_in_changes_between_members_as_percent_of_their_mean_size": 9.5}, "r²SCAN-D4 against ωB97M-V": {"on_each_member's_sign": {"agree": 13, "disagree": 2, "too_close_to_tell": 1}, "on_each_pair's_order": {"agree": 111, "disagree": 5, "too_close_to_tell": 4}, "mean_difference": -61.0, "mean_absolute_difference_as_percent_of_the_mean_size": 84.8, "mean_absolute_difference_in_changes_between_members_as_percent_of_their_mean_size": 32.1}}}, {"quantity": "the reaction's enthalpy at 298 K, in kJ/mol", "methods_and_checks": ["Single points in def2-TZVPD in PySCF, on ωB97X-D3(BJ) structures (or in a few cases ωB97X-V's) that the learned potential OrbMol-v2 proposed, with harmonic thermal terms. Each is one reaction of free molecules in the gas, which was listed by rule, and the pair may react faster in another way. Against measurements on small molecules, ωB97M-V missed three of our five marks. Its reaction enthalpies are off by 7 kJ/mol on average (8%) in 27 cases with no transition metal, which passed, and by 20 (24%) in 14 with one, which missed. Its 16 rates of abstraction are off threefold on average, which passed. Its 12 other rates are off twentyfold, and their changes between like cases by 106%, which missed. The worst are its only two of transition metals: Ti(NMe2)4 with NH3 is ten million times too slow, for no known reason, and Fe(CO)4 with H2, which changes spin, 20,000 times too fast. Its 20 activation energies are off by 7 kJ/mol (42%), which missed. In that order CCSD(T), which lacks that Ti case, is off by 6%, 16%, elevenfold, eightfold and 21%. Four more cases have no calculated rate. Nearly all the rates are of silanes and germanes, and none is of Mo, W, Ru, Rh or Ir, nor of an exchange between centres, a silylation, an addition to an oxo or a transfer of O."], "members": [{"member": "Cu(iPr-amd) + CH3 → Cu(CH3CH(CH3)NC(CH2)NCH(CH3)CH3) + CH4 (iPr-amd is N,N'-diisopropylacetamidinate, C8H17N2)", "ωB97M-V": -34.4, "PW6B95-D3(BJ)": -41.5, "PBE0-D3(BJ)": -38.1, "r²SCAN-D4": -42.6}, {"member": "Cu(iPr-amd) + CH3 → Cu(CH3CH(CH3)NC(CH3)NC(CH3)CH3) + CH4 (iPr-amd is N,N'-diisopropylacetamidinate, C8H17N2)", "note": "Its own record has doubts.", "ωB97M-V": -95.7, "PW6B95-D3(BJ)": -113.4, "PBE0-D3(BJ)": -109.9, "r²SCAN-D4": -128.3}, {"member": "Cu(iPr-amd) + Cl → Cu(CH3CH(CH3)NC(CH2)NCH(CH3)CH3) + HCl (iPr-amd is N,N'-diisopropylacetamidinate, C8H17N2)", "note": "Its own record has doubts.", "ωB97M-V": -26.8, "PW6B95-D3(BJ)": -31.0, "PBE0-D3(BJ)": -34.7, "r²SCAN-D4": -50.8}, {"member": "Cu(iPr-amd) + Cl → Cu(CH3CH(CH3)NC(CH3)NC(CH3)CH3) + HCl (iPr-amd is N,N'-diisopropylacetamidinate, C8H17N2)", "note": "Its own record has doubts.", "ωB97M-V": -88.2, "PW6B95-D3(BJ)": -103.0, "PBE0-D3(BJ)": -106.4, "r²SCAN-D4": -136.5}, {"member": "Cu(iPr-amd) + H → Cu(CH3CH(CH3)NC(CH2)NCH(CH3)CH3) + H2 (iPr-amd is N,N'-diisopropylacetamidinate, C8H17N2)", "ωB97M-V": -26.8, "PW6B95-D3(BJ)": -33.2, "PBE0-D3(BJ)": -27.0, "r²SCAN-D4": -51.4}, {"member": "Cu(iPr-amd) + H → Cu(CH3CH(CH3)NC(CH3)NC(CH3)CH3) + H2 (iPr-amd is N,N'-diisopropylacetamidinate, C8H17N2)", "note": "Its own record has doubts.", "ωB97M-V": -88.1, "PW6B95-D3(BJ)": -105.2, "PBE0-D3(BJ)": -98.8, "r²SCAN-D4": -137.2}, {"member": "Cu(iPr-amd) + NH2 → Cu(CH3CH(CH3)NC(CH2)NCH(CH3)CH3) + NH3 (iPr-amd is N,N'-diisopropylacetamidinate, C8H17N2)", "note": "Its own record has doubts.", "ωB97M-V": -42.7, "PW6B95-D3(BJ)": -46.5, "PBE0-D3(BJ)": -46.6, "r²SCAN-D4": -52.8}, {"member": "Cu(iPr-amd) + NH2 → Cu(CH3CH(CH3)NC(CH3)NC(CH3)CH3) + NH3 (iPr-amd is N,N'-diisopropylacetamidinate, C8H17N2)", "note": "Its own record has doubts.", "ωB97M-V": -104.0, "PW6B95-D3(BJ)": -118.5, "PBE0-D3(BJ)": -118.4, "r²SCAN-D4": -138.5}, {"member": "Cu(iPr-amd) + O → Cu(CH3CH(CH3)NC(CH2)NCH(CH3)CH3) + OH (iPr-amd is N,N'-diisopropylacetamidinate, C8H17N2) (O as a triplet)", "note": "Its own record has doubts.", "ωB97M-V": -25.4, "PW6B95-D3(BJ)": -28.2, "PBE0-D3(BJ)": -34.6, "r²SCAN-D4": -57.6}, {"member": "Cu(iPr-amd) + O → Cu(CH3CH(CH3)NC(CH3)NC(CH3)CH3) + OH (iPr-amd is N,N'-diisopropylacetamidinate, C8H17N2) (O as a triplet)", "note": "Its own record has doubts.", "ωB97M-V": -86.7, "PW6B95-D3(BJ)": -100.2, "PBE0-D3(BJ)": -106.3, "r²SCAN-D4": -143.3}, {"member": "Cu(iPr-amd) + OH → Cu(CH3CH(CH2)NC(CH3)NCH(CH3)CH3) + H2O (iPr-amd is N,N'-diisopropylacetamidinate, C8H17N2)", "note": "Its own record has doubts. ", "ωB97M-V": -91.8, "PW6B95-D3(BJ)": -101.6, "PBE0-D3(BJ)": -103.0, "r²SCAN-D4": -134.7}, {"member": "Cu(iPr-amd) + OH → Cu(CH3CH(CH3)NC(CH2)NCH(CH3)CH3) + H2O (iPr-amd is N,N'-diisopropylacetamidinate, C8H17N2)", "note": "Its own record has doubts.", "ωB97M-V": -85.2, "PW6B95-D3(BJ)": -88.6, "PBE0-D3(BJ)": -89.9, "r²SCAN-D4": -101.0}, {"member": "Cu(iPr-amd) + OH → Cu(CH3CH(CH3)NC(CH3)NC(CH3)CH3) + H2O (iPr-amd is N,N'-diisopropylacetamidinate, C8H17N2)", "note": "Its own record has doubts.", "ωB97M-V": -146.6, "PW6B95-D3(BJ)": -160.6, "PBE0-D3(BJ)": -161.6, "r²SCAN-D4": -186.8}], "agreement": {"margin": 4.0, "all methods": {"on_each_member's_sign": {"agree": 13, "disagree": 0}, "on_each_pair's_order": {"agree": 52, "disagree": 12, "too_close_to_tell": 14}}, "PW6B95-D3(BJ) against ωB97M-V": {"on_each_member's_sign": {"agree": 13, "disagree": 0}, "on_each_pair's_order": {"agree": 65, "disagree": 0, "too_close_to_tell": 13}, "mean_difference": -9.93, "mean_absolute_difference_as_percent_of_the_mean_size": 13.7, "mean_absolute_difference_in_changes_between_members_as_percent_of_their_mean_size": 15.4}, "PBE0-D3(BJ) against ωB97M-V": {"on_each_member's_sign": {"agree": 13, "disagree": 0}, "on_each_pair's_order": {"agree": 61, "disagree": 0, "too_close_to_tell": 17}, "mean_difference": -10.2, "mean_absolute_difference_as_percent_of_the_mean_size": 14.1, "mean_absolute_difference_in_changes_between_members_as_percent_of_their_mean_size": 16.7}, "r²SCAN-D4 against ωB97M-V": {"on_each_member's_sign": {"agree": 13, "disagree": 0}, "on_each_pair's_order": {"agree": 52, "disagree": 9, "too_close_to_tell": 17}, "mean_difference": -32.2, "mean_absolute_difference_as_percent_of_the_mean_size": 44.5, "mean_absolute_difference_in_changes_between_members_as_percent_of_their_mean_size": 42.6}}}]}